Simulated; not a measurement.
{"property": "segregation of a dopant, solute or vacancy to a planar fault", "host": "Si", "host_structure": "diamond-cubic", "fault": "intrinsic stacking fault on (1 1 1)", "guest": "interstitial Au, at a charge of +1", "series": ["Interstitials at the intrinsic stacking fault on (1 1 1) in diamond-cubic Si"], "definition": "A segregation energy is that of the cell with the guest at a site, less that with it at the reference, 11.0 Å from the fault's middle. A negative one means that the fault binds the guest. The cell has a uniform background of opposite charge, and no free carriers. The record is for this charge alone, which needn't be the stable one.", "method": "r²SCAN in VASP 6.6.1, with plane waves and PAW, in a fixed periodic cell of 192 sites, in which the faults lie 25 Å apart and the guest 13.3 Å from its images. The learned potential PET-MAD, which knows no charge, relaxed 17 starts, in the empty spheres and bonds near the fault and far from it. r²SCAN relaxed every atom from 15 starts, among them the potential's lowest forms, shaken and without symmetry. It took the PAW files Si and Au, and our own optimiser moved the atoms. Any Bader charges are critic2's, on VASP's grid, and any moments are within the PAW spheres. The plane waves had a cutoff of 350 eV, with Gaussian smearing of 0.01 eV, and energies are taken to zero width. The k-mesh was 2×2×1, shifted off Γ. Each final structure was run with and without spin, unless it had closed shells and a gap of over 0.4 eV, and the lower state kept. HSE06 and PBEsol repeated the main sites as single points on r²SCAN's structures, at 350 and 350 eV. The structures were scaled by 0.999 for PBEsol, which brings the pure host to that functional's own volume. HSE06 began from r²SCAN's spin, at the one k-point (¼, ¼, ¼) and with a coarser grid for the orbitals, and its energies add r²SCAN's change from those to its own mesh and grid. There is no spin–orbit coupling, and no vibration or temperature. Neighbours are listed out to 2.87 Å, or to 1.22 times the nearest one's distance if that is more. The clean fault's and the perfect crystal's values are from smaller cells, with their own meshes and cutoffs. VASP's warning BRMIX is harmless where it comes from starting a charged cell with neutral atoms' densities.", "known_errors": "No segregation energy has been checked against a measurement. Wider or longer cells moved ten guests' energies by 0.003 eV (3%) on average, and at most by 0.019. A search with about three times the starts, and harder shakes, changed one of 32 cases drawn at random by over 0.01 eV: an interstitial H, by 0.08. None of those guests had a lone pair. Any checks and tests that are quoted were made in another program, our DFT code, on like cells. On 33 cases in semiconductors, the two programs' segregation energies differed on average by 0.005 eV (2%) in r²SCAN and 0.004 (2%) in HSE06, and at most by 0.04 of 1.5 eV.", "segregation_energy_on_the_lowest_site_found_in_the_fault's_own_layers_eV": {"r2SCAN": -0.31, "HSE06": -0.256, "PBEsol": -0.274}, "agreement": "The methods agree on the sign. They span 0.054, or 19% of their mean size.", "sites": [{"height_ang": 0.0, "segregation_energy_eV": {"r2SCAN": -0.31, "HSE06": -0.256, "PBEsol": -0.274}, "r2SCAN": {"neighbours_ang": "6 Si at 2.446", "bader_charge_e": -1.0, "gap_on_a_mesh_that_misses_the_band_edges_eV": 0.87}}, {"height_ang": -1.57, "segregation_energy_eV": {"r2SCAN": -0.038}, "r2SCAN": {"neighbours_ang": "2 Si at 2.428, 2 Si at 2.441, 2 Si at 2.450", "bader_charge_e": -1.0, "gap_on_a_mesh_that_misses_the_band_edges_eV": 0.94}}, {"height_ang": -1.58, "segregation_energy_eV": {"r2SCAN": 0.042}, "r2SCAN": {"neighbours_ang": "1 Si at 2.585, 3 Si at 2.590, 2 Si at 2.595, 4 Si at 3.030, 2 Si at 3.035", "bader_charge_e": -0.4, "gap_on_a_mesh_that_misses_the_band_edges_eV": 0.46}}, {"height_ang": -3.0, "segregation_energy_eV": {"r2SCAN": -0.138}, "r2SCAN": {"neighbours_ang": "3 Si at 2.431, 3 Si at 2.462", "bader_charge_e": -1.0, "gap_on_a_mesh_that_misses_the_band_edges_eV": 0.82}}, {"height_ang": -4.43, "segregation_energy_eV": {"r2SCAN": 0.152}, "r2SCAN": {"neighbours_ang": "1 Si at 2.455, 1 Si at 2.492, 1 Si at 2.517, 1 Si at 2.528, 1 Si at 2.698, 1 Si at 2.740, 1 Si at 2.758, 1 Si at 2.811, 1 Si at 2.829, 1 Si at 2.870", "bader_charge_e": -0.5, "gap_on_a_mesh_that_misses_the_band_edges_eV": 0.7}}, {"height_ang": -4.72, "segregation_energy_eV": {"r2SCAN": -0.02}, "r2SCAN": {"neighbours_ang": "2 Si at 2.442, 2 Si at 2.447, 2 Si at 2.452", "bader_charge_e": -1.0, "gap_on_a_mesh_that_misses_the_band_edges_eV": 0.9}}, {"height_ang": -11.01, "role": "the reference", "stands_at_eV": 0.0, "r2SCAN": {"neighbours_ang": "6 Si at 2.447", "bader_charge_e": -0.9, "gap_on_a_mesh_that_misses_the_band_edges_eV": 0.84}}, {"height_ang": -11.35, "segregation_energy_eV": {"r2SCAN": 0.175}, "r2SCAN": {"neighbours_ang": "1 Si at 2.473, 2 Si at 2.482, 1 Si at 2.559, 2 Si at 2.710, 1 Si at 2.731, 1 Si at 2.838, 2 Si at 2.856", "bader_charge_e": -0.5, "gap_on_a_mesh_that_misses_the_band_edges_eV": 0.59}}], "clean_fault_r2SCAN": {"energy_mJ_per_m2": 55.2, "expansion_along_the_normal_ang": 0.042, "volume_for_each_site_ang3": 20.16}, "perfect_crystal_r2SCAN": {"space_group": "Fd-3m (227)", "unstrained_cell_to_which_the_indices_refer": {"a_ang": 5.44, "b_ang": 5.44, "c_ang": 5.44, "alpha": 90.0, "beta": 90.0, "gamma": 90.0}, "bulk_modulus_at_fixed_shape_and_sites_GPa": 98, "unstrained_gap_on_its_own_denser_mesh_eV": 0.78}, "structures_r2SCAN": {"about": "The atoms are those nearest the guest, in Å from it, with z along the fault's normal.", "cell_ang": [[11.54, -6.663, 0.0], [0.0, 13.325, 0.0], [0.0, 0.0, 25.168]], "at_a_height_of_0.0_ang": ["Au 0.000 0.000 0.000", "Si 2.082 1.202 -0.438", "Si -2.083 -1.204 0.434", "Si -0.004 2.407 0.433", "Si 2.083 -1.207 0.433", "Si -2.084 1.205 -0.437", "Si 0.001 -2.408 -0.436", "Si 0.000 2.253 2.792", "Si -1.952 -1.128 2.793", "Si 1.952 -1.128 2.792", "Si -1.952 1.127 -2.796", "Si 0.000 -2.254 -2.796", "Si 1.952 1.126 -2.797", "Si -1.923 1.109 3.551", "Si 1.923 1.109 3.551", "Si 0.000 -2.221 3.552", "Si -1.923 -1.110 -3.555", "Si 0.000 2.220 -3.555", "Si 1.922 -1.111 -3.555"], "at_the_reference": ["Au 0.000 0.000 0.000", "Si -1.047 1.804 -1.276", "Si -1.035 1.811 1.276", "Si 1.052 -1.804 1.276", "Si 1.039 -1.811 -1.277", "Si -1.040 -0.607 -2.132", "Si 1.047 0.601 2.131", "Si -2.843 -1.644 1.166", "Si 2.849 1.642 -1.166", "Si -2.906 0.576 1.993", "Si -0.952 -2.808 1.993", "Si 0.957 2.807 -1.993", "Si 2.911 -0.578 -1.993", "Si -2.914 -1.685 -1.203", "Si 2.919 1.683 1.203"]}, "run_times": ["r²SCAN relaxation of the perfect crystal, in VASP (2 atoms): 40 s on 16 vCPUs (AMD EPYC).", "r²SCAN relaxation of a fault, with single points of it and of the perfect crystal, in VASP (16 atoms): 158 s on 32 vCPUs (AMD EPYC).", "a search of a guest's sites and forms on the learned potential PET-MAD (192 atoms): 195 s on 16 vCPUs (AMD EPYC).", "r²SCAN runs of the wide cell without a guest, in VASP, 2 runs (192 atoms): 375 to 1,831 s each on 32 vCPUs (AMD EPYC).", "r²SCAN relaxation and single point of a guest at one site, in VASP, 15 runs (193 atoms): 1,349 to 2,757 s each on 32 vCPUs (AMD EPYC, Intel Xeon).", "HSE06 single points on r²SCAN's structures, in VASP, 2 runs (193 atoms): 1,533 to 1,862 s each on 32 vCPUs (AMD EPYC).", "PBEsol search for the perfect crystal's volume, in VASP (2 atoms): 10 s on 16 vCPUs (Intel Xeon).", "PBEsol single points on r²SCAN's structures, in VASP, 2 runs (193 atoms): 340 to 384 s each on 32 vCPUs (AMD EPYC)."]}